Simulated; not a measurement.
{"series": "Thermal ALD on Ru(0001) from Ru(chd)(CO)3", "what_changes": "the co-reactant", "about": "These values are gathered from the members' own records, and the series may have further members that aren't given here. A pair of members is compared in the methods that have both. The methods disagree on it if two put it in opposite orders, each by more than any stated margin, and it's otherwise too close to tell if one is within that margin. Signs are counted likewise. A percentage is null where the mean size is within the margin. Agreement between methods doesn't show that they're right.", "quantities": [{"quantity": "the lowest temperature at which the film grows, limited or not, in K", "methods_and_checks": ["Our own mean-field simulations of thermal ALD on one face of the film, every 25 °C from 50 to 650 °C, with rate constants from plane-wave DFT: rev-vdW-DF2's structures and vibrations, and each functional's single points. Doses are 10 Pa of the precursor for 2 s and 100 Pa of each co-reactant for 10 s. optB88-vdW is close kin to rev-vdW-DF2, and RPBE has no dispersion, which can give a molecule a false barrier to landing. The model has only the film's own surface and buries free carbon only where a quantity says so, so it can miss the decomposition that ends a real window. It assumes that by-products never return, so that an uphill cycle can run, that a dose of Si or B limits itself, and that just one layer of a compound film can react in a cycle, and mixes freely. It also assumes that H and a co-reactant's own species don't crowd the precursor's, though in DFT's layers they do. Many windows rest on that, so a note gives rev-vdW-DF2's value with shared crowding where it differs. Each cycle has its own list of steps, whose choice can change a carbon-bearing precursor's growth hundreds of times, and decide whether there is any. A full layer can jam, since a step's products need their whole size in it, which can give a false lack of growth. Growth can be very sensitive to those sizes: making one residue 7% smaller cut one cycle's a hundredfold, and giving fragments that differ only in H their own sizes, in place of one, moved some onsets by over 200 K, in several functionals alike. Growth counts as the film's where it's near its composition, the precursor doesn't go on depositing with its residues, and no one foreign solid stays favoured, with over one atom a nm² of its foreign elements on the face, through all the doses (in unlimited growth, the precursor's) of the last cycle, or of most of the last ones where they swing. One usually is after some dose, so a real film may be impure. Growth doesn't count as self-limited where a longer dose of the precursor, or of a co-reactant with Al or Zn, was found to raise the deposit steeply, to several layers. All four functionals put every checked deposition from a halide, a carbonyl or RuO4 too far uphill, by about half of its enthalpy's mean size, so a lack of growth, or etching, may be false even where they agree. This model missed our pass mark against published processes (70% of each outcome right, and temperatures within 50 K, better than guessing their median and 75% in order). So did an earlier version, whose cases guided its changes. It ran at its own doses, on flat faces, and is fitted to no case, but wasn't built blind to any. Growth counted, self-limited or not, at any temperature that the paper tried, unless one foreign solid stayed favoured. The figures are rev-vdW-DF2's. Its new cases are too few for a pass. Of 6 processes that grew the metal, it grew it in 3, but all of those are just old cases with one more dose. In 6 that grew an oxide or a nitride, it grew no metal, but nothing else either. For 7 precursors, its temperatures of decomposition were a mean 219 K from the published ones (42% of the absolute temperature; +162 K with its sign), or 120 K (23%; +40 K) if their carbon can become graphite, against 85 K for guessing their median. Many of the published ones are only upper bounds, and one is disputed. On the old cases, which are no test of the changes, it grew the metal in 19 of the 24 that did (RPBE in 4, and rev-vdW-DF2 in 2 if every adsorbate crowds every other), and wrongly in 3 of the 11 that didn't. It was off by 78 K (16%; +58 K) in 18 lowest reported temperatures of growth, against 47 K for guessing, and by 267 K (50%; +255 K) in 8 of decomposition, or 126 K (24%; +37 K) with graphite, against 86 K. Temperatures outside 50 to 650 °C count as those ends, and without graphite 9 of the 15 precursors didn't decompose below 650 °C. Most of the processes that grew the metal burn the ligands of Ru, Rh or Ir, and none confirms the model's growth from a chloride, or of a silicide or an aluminide. The model also missed our pass mark on published processes for Co, Cu, Ni, Pt, W and four nitrides, with no silicide or aluminide among them. They were listed beforehand, but the model was then changed after runs on closely related cycles, and a few weren't calculated. In rev-vdW-DF2 it grew the metal in 13 of 15 that did (7 if every adsorbate crowds every other, and 4 in RPBE), though two of those were only a Cu precursor's own decomposition. The count stayed at 13 until more of nitrogen's steps were added, which made it 14, but that came after these results had been seen, so the gain is no test. It grew the metal in just 2 of 12 more that had been set aside as poorer tests. It grew a conducting nitride in 2 of 10 that did, and only from 450 °C. Of 28 that gave an oxide, another nitride or nothing, it wrongly grew the conductor in 11 (4 with that crowding), and nothing in 14. With O₂ or O₃ as the only co-reactant, all 12 processes of Co, Cu, Ni and W really gave oxides, but it gave the metal in 7. It was off by a mean 122 K (23% of the absolute temperature; +89 K with its sign) in 11 lowest reported temperatures of growth, most of all on the nitrides, against 79 K for guessing their median. In 11 temperatures of decomposition, many only bounds and none on Cu or Ni, it was off by 264 K (51%; +264 K), or 135 K (26%; +84 K) with graphite, against 66 K. Those figures count as 650 °C the 2 that didn't grow below that, and the 7 that didn't decompose (1 with graphite)."], "members": [{"member": "(CH3)2NNH2", "note": "How much of it would form wasn't calculated. The precursor's carbon has no sink in the model's main runs, so any that stays shuts the face, and limits the growth by assumption. A lack of deposition by the precursor alone, or a window's upper end, is therefore no sign that it's stable. In the other limit, if its carbon can also become graphite with no barrier, which may be too easy, the precursor alone first goes on depositing at 100 °C in rev-vdW-DF2. Only bare C atoms and chains become graphite, so any other fragments can jam the face, and delay that by over 100 K."}, {"member": "(CH3)3CNH2", "note": "How much of it would form wasn't calculated. The precursor's carbon has no sink in the model's main runs, so any that stays shuts the face, and limits the growth by assumption. A lack of deposition by the precursor alone, or a window's upper end, is therefore no sign that it's stable. In the other limit, if its carbon can also become graphite with no barrier, which may be too easy, the precursor alone first goes on depositing at 100 °C in rev-vdW-DF2. Only bare C atoms and chains become graphite, so any other fragments can jam the face, and delay that by over 100 K. "}, {"member": "CH3CH(CH3)OH", "note": "How much of it would form wasn't calculated. The precursor's carbon has no sink in the model's main runs, so any that stays shuts the face, and limits the growth by assumption. A lack of deposition by the precursor alone, or a window's upper end, is therefore no sign that it's stable. In the other limit, if its carbon can also become graphite with no barrier, which may be too easy, the precursor alone first goes on depositing at 100 °C in rev-vdW-DF2. Only bare C atoms and chains become graphite, so any other fragments can jam the face, and delay that by over 100 K. Growth counts as self-limited at 625 °C in RPBE, though it's unlimited at a lower temperature. Only thresholds tell the two apart, so it may still rise in step with the dose. "}, {"member": "CH3CH2I and then H2", "note": "How much of it would form wasn't calculated. The precursor's carbon has no sink in the model's main runs, so any that stays shuts the face, and limits the growth by assumption. A lack of deposition by the precursor alone, or a window's upper end, is therefore no sign that it's stable. In the other limit, if its carbon can also become graphite with no barrier, which may be too easy, the precursor alone first goes on depositing at 100 °C in rev-vdW-DF2. Only bare C atoms and chains become graphite, so any other fragments can jam the face, and delay that by over 100 K. "}, {"member": "CH3CH2OH", "note": "How much of it would form wasn't calculated. The precursor's carbon has no sink in the model's main runs, so any that stays shuts the face, and limits the growth by assumption. A lack of deposition by the precursor alone, or a window's upper end, is therefore no sign that it's stable. In the other limit, if its carbon can also become graphite with no barrier, which may be too easy, the precursor alone first goes on depositing at 100 °C in rev-vdW-DF2. Only bare C atoms and chains become graphite, so any other fragments can jam the face, and delay that by over 100 K. "}, {"member": "CH3OH", "note": "How much of it would form wasn't calculated. The precursor's carbon has no sink in the model's main runs, so any that stays shuts the face, and limits the growth by assumption. A lack of deposition by the precursor alone, or a window's upper end, is therefore no sign that it's stable. In the other limit, if its carbon can also become graphite with no barrier, which may be too easy, the precursor alone first goes on depositing at 100 °C in rev-vdW-DF2. Only bare C atoms and chains become graphite, so any other fragments can jam the face, and delay that by over 100 K. Growth counts as self-limited at 650 °C in RPBE, though it's unlimited at a lower temperature. Only thresholds tell the two apart, so it may still rise in step with the dose. "}, {"member": "H2", "note": "How much of it would form wasn't calculated. The precursor's carbon has no sink in the model's main runs, so any that stays shuts the face, and limits the growth by assumption. A lack of deposition by the precursor alone, or a window's upper end, is therefore no sign that it's stable. In the other limit, if its carbon can also become graphite with no barrier, which may be too easy, the precursor alone first goes on depositing at 100 °C in rev-vdW-DF2. Only bare C atoms and chains become graphite, so any other fragments can jam the face, and delay that by over 100 K.", "optB88-vdW": 348.0}, {"member": "H2O", "note": "How much of it would form wasn't calculated. The precursor's carbon has no sink in the model's main runs, so any that stays shuts the face, and limits the growth by assumption. A lack of deposition by the precursor alone, or a window's upper end, is therefore no sign that it's stable. In the other limit, if its carbon can also become graphite with no barrier, which may be too easy, the precursor alone first goes on depositing at 100 °C in rev-vdW-DF2. Only bare C atoms and chains become graphite, so any other fragments can jam the face, and delay that by over 100 K.", "r²SCAN+rVV10": 373.0, "optB88-vdW": 348.0}, {"member": "HCHO", "note": "How much of it would form wasn't calculated. The precursor's carbon has no sink in the model's main runs, so any that stays shuts the face, and limits the growth by assumption. A lack of deposition by the precursor alone, or a window's upper end, is therefore no sign that it's stable. In the other limit, if its carbon can also become graphite with no barrier, which may be too easy, the precursor alone first goes on depositing at 100 °C in rev-vdW-DF2. Only bare C atoms and chains become graphite, so any other fragments can jam the face, and delay that by over 100 K. "}, {"member": "HCOOH", "note": "How much of it would form wasn't calculated. The precursor's carbon has no sink in the model's main runs, so any that stays shuts the face, and limits the growth by assumption. A lack of deposition by the precursor alone, or a window's upper end, is therefore no sign that it's stable. In the other limit, if its carbon can also become graphite with no barrier, which may be too easy, the precursor alone first goes on depositing at 100 °C in rev-vdW-DF2. Only bare C atoms and chains become graphite, so any other fragments can jam the face, and delay that by over 100 K.", "r²SCAN+rVV10": 373.0}, {"member": "HI and then H2", "note": "With shared crowding, 548 K. How much of it would form wasn't calculated. The precursor's carbon has no sink in the model's main runs, so any that stays shuts the face, and limits the growth by assumption. A lack of deposition by the precursor alone, or a window's upper end, is therefore no sign that it's stable. In the other limit, if its carbon can also become graphite with no barrier, which may be too easy, the precursor alone first goes on depositing at 100 °C in rev-vdW-DF2. Only bare C atoms and chains become graphite, so any other fragments can jam the face, and delay that by over 100 K.", "optB88-vdW": 348.0}, {"member": "N2H4", "note": "How much of it would form wasn't calculated. The precursor's carbon has no sink in the model's main runs, so any that stays shuts the face, and limits the growth by assumption. A lack of deposition by the precursor alone, or a window's upper end, is therefore no sign that it's stable. In the other limit, if its carbon can also become graphite with no barrier, which may be too easy, the precursor alone first goes on depositing at 100 °C in rev-vdW-DF2. Only bare C atoms and chains become graphite, so any other fragments can jam the face, and delay that by over 100 K.", "optB88-vdW": 348.0}, {"member": "N2O", "note": "With shared crowding, none. The precursor's carbon has no sink in the model's main runs, so any that stays shuts the face, and limits the growth by assumption. A lack of deposition by the precursor alone, or a window's upper end, is therefore no sign that it's stable. In the other limit, if its carbon can also become graphite with no barrier, which may be too easy, the precursor alone first goes on depositing at 100 °C in rev-vdW-DF2. Only bare C atoms and chains become graphite, so any other fragments can jam the face, and delay that by over 100 K. At 50 °C in r²SCAN+rVV10 the cycles don't settle, but swing, and their mean is given. Such swings need the model's uniform layer, and may not be real.", "rev-vdW-DF2": 348.0, "r²SCAN+rVV10": 373.0, "optB88-vdW": 348.0}, {"member": "NH3", "note": "With shared crowding, 423 K. How much of it would form wasn't calculated. The precursor's carbon has no sink in the model's main runs, so any that stays shuts the face, and limits the growth by assumption. A lack of deposition by the precursor alone, or a window's upper end, is therefore no sign that it's stable. In the other limit, if its carbon can also become graphite with no barrier, which may be too easy, the precursor alone first goes on depositing at 100 °C in rev-vdW-DF2. Only bare C atoms and chains become graphite, so any other fragments can jam the face, and delay that by over 100 K.", "optB88-vdW": 348.0}, {"member": "NH3 and then H2", "note": "With shared crowding, 623 K. How much of it would form wasn't calculated. The precursor's carbon has no sink in the model's main runs, so any that stays shuts the face, and limits the growth by assumption. A lack of deposition by the precursor alone, or a window's upper end, is therefore no sign that it's stable. In the other limit, if its carbon can also become graphite with no barrier, which may be too easy, the precursor alone first goes on depositing at 100 °C in rev-vdW-DF2. Only bare C atoms and chains become graphite, so any other fragments can jam the face, and delay that by over 100 K.", "optB88-vdW": 348.0}, {"member": "O2", "note": "Perhaps lower in rev-vdW-DF2. With shared crowding, none. The cycles already deposit from 323 K in r²SCAN+rVV10 (solid RuO2) and 323 K in optB88-vdW (solid RuO2), and only the favouring of that solid keeps this from counting. How much of it would form wasn't calculated. At 75 °C rev-vdW-DF2 favours solid RuO2 after O2, by 0.86 eV an atom. The model keeps such atoms on top, for another dose to remove, so a real film may be less pure, or that solid. The precursor's carbon has no sink in the model's main runs, so any that stays shuts the face, and limits the growth by assumption. A lack of deposition by the precursor alone, or a window's upper end, is therefore no sign that it's stable. In the other limit, if its carbon can also become graphite with no barrier, which may be too easy, the precursor alone first goes on depositing at 100 °C in rev-vdW-DF2. Only bare C atoms and chains become graphite, so any other fragments can jam the face, and delay that by over 100 K. RuO2 leaves as fast as its vapour pressure in the model allows at 500 °C in RPBE. That rate is an upper bound, and the pressure can be several powers of ten off, so any etching, onset or end of growth there is unsure.", "rev-vdW-DF2": 323.0, "r²SCAN+rVV10": 398.0, "optB88-vdW": 348.0}, {"member": "O2 and then CH3OH", "note": "Perhaps lower in rev-vdW-DF2. With shared crowding, none. The cycles already deposit from 323 K in r²SCAN+rVV10 (solid RuO2) and 323 K in optB88-vdW (solid RuO2), and only the favouring of that solid keeps this from counting. How much of it would form wasn't calculated. At 75 °C rev-vdW-DF2 favours solid RuO2 after O2, by 0.86 eV an atom. The model keeps such atoms on top, for another dose to remove, so a real film may be less pure, or that solid. The precursor's carbon has no sink in the model's main runs, so any that stays shuts the face, and limits the growth by assumption. A lack of deposition by the precursor alone, or a window's upper end, is therefore no sign that it's stable. In the other limit, if its carbon can also become graphite with no barrier, which may be too easy, the precursor alone first goes on depositing at 100 °C in rev-vdW-DF2. Only bare C atoms and chains become graphite, so any other fragments can jam the face, and delay that by over 100 K. RuO2 leaves as fast as its vapour pressure in the model allows at 500 °C in RPBE. That rate is an upper bound, and the pressure can be several powers of ten off, so any etching, onset or end of growth there is unsure.", "rev-vdW-DF2": 323.0, "optB88-vdW": 348.0}, {"member": "O2 and then H2", "note": "With shared crowding, none. The cycles already deposit from 323 K in rev-vdW-DF2 (solid RuO2), 348 K in r²SCAN+rVV10 (solid RuO2) and 323 K in optB88-vdW (solid RuO2), and only the favouring of that solid keeps this from counting. How much of it would form wasn't calculated. At 100 °C rev-vdW-DF2 favours solid C after Ru(chd)(CO)3, by 0.05 eV an atom; and RuO2 after O2, by 0.84 eV an atom; and RuO2 after H2, by 0.41 eV an atom. The model keeps such atoms on top, for another dose to remove, so a real film may be less pure, or that solid. The precursor's carbon has no sink in the model's main runs, so any that stays shuts the face, and limits the growth by assumption. A lack of deposition by the precursor alone, or a window's upper end, is therefore no sign that it's stable. In the other limit, if its carbon can also become graphite with no barrier, which may be too easy, the precursor alone first goes on depositing at 100 °C in rev-vdW-DF2. Only bare C atoms and chains become graphite, so any other fragments can jam the face, and delay that by over 100 K. RuO2 leaves as fast as its vapour pressure in the model allows at 500 °C in RPBE. That rate is an upper bound, and the pressure can be several powers of ten off, so any etching, onset or end of growth there is unsure.", "rev-vdW-DF2": 348.0, "r²SCAN+rVV10": 398.0, "optB88-vdW": 348.0}, {"member": "O2 and then NH3", "note": "Perhaps lower in rev-vdW-DF2. With shared crowding, none. The cycles already deposit from 323 K in r²SCAN+rVV10 (solid RuO2) and 323 K in optB88-vdW (solid RuO2), and only the favouring of that solid keeps this from counting. How much of it would form wasn't calculated. At 75 °C rev-vdW-DF2 favours solid RuO2 after O2, by 0.86 eV an atom; and RuO2 after NH3, by 0.71 eV an atom. The model keeps such atoms on top, for another dose to remove, so a real film may be less pure, or that solid. The precursor's carbon has no sink in the model's main runs, so any that stays shuts the face, and limits the growth by assumption. A lack of deposition by the precursor alone, or a window's upper end, is therefore no sign that it's stable. In the other limit, if its carbon can also become graphite with no barrier, which may be too easy, the precursor alone first goes on depositing at 100 °C in rev-vdW-DF2. Only bare C atoms and chains become graphite, so any other fragments can jam the face, and delay that by over 100 K. RuO2 leaves as fast as its vapour pressure in the model allows at 500 °C in RPBE. That rate is an upper bound, and the pressure can be several powers of ten off, so any etching, onset or end of growth there is unsure.", "rev-vdW-DF2": 323.0, "r²SCAN+rVV10": 373.0, "optB88-vdW": 348.0}, {"member": "O3", "note": "Perhaps lower in rev-vdW-DF2. With shared crowding, none. The cycles already deposit from 323 K in r²SCAN+rVV10 (solid RuO2) and 323 K in optB88-vdW (solid RuO2), and only the favouring of that solid keeps this from counting. How much of it would form wasn't calculated. At 75 °C rev-vdW-DF2 favours solid RuO2 after O3, by 0.95 eV an atom. The model keeps such atoms on top, for another dose to remove, so a real film may be less pure, or that solid. The precursor's carbon has no sink in the model's main runs, so any that stays shuts the face, and limits the growth by assumption. A lack of deposition by the precursor alone, or a window's upper end, is therefore no sign that it's stable. In the other limit, if its carbon can also become graphite with no barrier, which may be too easy, the precursor alone first goes on depositing at 100 °C in rev-vdW-DF2. Only bare C atoms and chains become graphite, so any other fragments can jam the face, and delay that by over 100 K.", "rev-vdW-DF2": 323.0, "r²SCAN+rVV10": 398.0, "optB88-vdW": 348.0}, {"member": "O3 and then H2", "note": "With shared crowding, none. The cycles already deposit from 323 K in rev-vdW-DF2 (solid RuO2), 348 K in r²SCAN+rVV10 (solid RuO2) and 323 K in optB88-vdW (solid RuO2), and only the favouring of that solid keeps this from counting. How much of it would form wasn't calculated. At 100 °C rev-vdW-DF2 favours solid C after Ru(chd)(CO)3, by 0.05 eV an atom; and RuO2 after O3, by 0.94 eV an atom; and RuO2 after H2, by 0.41 eV an atom. The model keeps such atoms on top, for another dose to remove, so a real film may be less pure, or that solid. The precursor's carbon has no sink in the model's main runs, so any that stays shuts the face, and limits the growth by assumption. A lack of deposition by the precursor alone, or a window's upper end, is therefore no sign that it's stable. In the other limit, if its carbon can also become graphite with no barrier, which may be too easy, the precursor alone first goes on depositing at 100 °C in rev-vdW-DF2. Only bare C atoms and chains become graphite, so any other fragments can jam the face, and delay that by over 100 K.", "rev-vdW-DF2": 348.0, "r²SCAN+rVV10": 398.0, "optB88-vdW": 348.0}, {"member": "chd", "note": "How much of it would form wasn't calculated. The precursor's carbon has no sink in the model's main runs, so any that stays shuts the face, and limits the growth by assumption. A lack of deposition by the precursor alone, or a window's upper end, is therefore no sign that it's stable. In the other limit, if its carbon can also become graphite with no barrier, which may be too easy, the precursor alone first goes on depositing at 100 °C in rev-vdW-DF2. Only bare C atoms and chains become graphite, so any other fragments can jam the face, and delay that by over 100 K. "}]}, {"quantity": "the width of the film's window of self-limited growth up to 400 °C, in K (25 for each temperature in it)", "methods_and_checks": ["Our own mean-field simulations of thermal ALD on one face of the film, every 25 °C from 50 to 650 °C, with rate constants from plane-wave DFT: rev-vdW-DF2's structures and vibrations, and each functional's single points. Doses are 10 Pa of the precursor for 2 s and 100 Pa of each co-reactant for 10 s. optB88-vdW is close kin to rev-vdW-DF2, and RPBE has no dispersion, which can give a molecule a false barrier to landing. The model has only the film's own surface and buries free carbon only where a quantity says so, so it can miss the decomposition that ends a real window. It assumes that by-products never return, so that an uphill cycle can run, that a dose of Si or B limits itself, and that just one layer of a compound film can react in a cycle, and mixes freely. It also assumes that H and a co-reactant's own species don't crowd the precursor's, though in DFT's layers they do. Many windows rest on that, so a note gives rev-vdW-DF2's value with shared crowding where it differs. Each cycle has its own list of steps, whose choice can change a carbon-bearing precursor's growth hundreds of times, and decide whether there is any. A full layer can jam, since a step's products need their whole size in it, which can give a false lack of growth. Growth can be very sensitive to those sizes: making one residue 7% smaller cut one cycle's a hundredfold, and giving fragments that differ only in H their own sizes, in place of one, moved some onsets by over 200 K, in several functionals alike. Growth counts as the film's where it's near its composition, the precursor doesn't go on depositing with its residues, and no one foreign solid stays favoured, with over one atom a nm² of its foreign elements on the face, through all the doses (in unlimited growth, the precursor's) of the last cycle, or of most of the last ones where they swing. One usually is after some dose, so a real film may be impure. Growth doesn't count as self-limited where a longer dose of the precursor, or of a co-reactant with Al or Zn, was found to raise the deposit steeply, to several layers. All four functionals put every checked deposition from a halide, a carbonyl or RuO4 too far uphill, by about half of its enthalpy's mean size, so a lack of growth, or etching, may be false even where they agree. This model missed our pass mark against published processes (70% of each outcome right, and temperatures within 50 K, better than guessing their median and 75% in order). So did an earlier version, whose cases guided its changes. It ran at its own doses, on flat faces, and is fitted to no case, but wasn't built blind to any. Growth counted, self-limited or not, at any temperature that the paper tried, unless one foreign solid stayed favoured. The figures are rev-vdW-DF2's. Its new cases are too few for a pass. Of 6 processes that grew the metal, it grew it in 3, but all of those are just old cases with one more dose. In 6 that grew an oxide or a nitride, it grew no metal, but nothing else either. For 7 precursors, its temperatures of decomposition were a mean 219 K from the published ones (42% of the absolute temperature; +162 K with its sign), or 120 K (23%; +40 K) if their carbon can become graphite, against 85 K for guessing their median. Many of the published ones are only upper bounds, and one is disputed. On the old cases, which are no test of the changes, it grew the metal in 19 of the 24 that did (RPBE in 4, and rev-vdW-DF2 in 2 if every adsorbate crowds every other), and wrongly in 3 of the 11 that didn't. It was off by 78 K (16%; +58 K) in 18 lowest reported temperatures of growth, against 47 K for guessing, and by 267 K (50%; +255 K) in 8 of decomposition, or 126 K (24%; +37 K) with graphite, against 86 K. Temperatures outside 50 to 650 °C count as those ends, and without graphite 9 of the 15 precursors didn't decompose below 650 °C. Most of the processes that grew the metal burn the ligands of Ru, Rh or Ir, and none confirms the model's growth from a chloride, or of a silicide or an aluminide. The model also missed our pass mark on published processes for Co, Cu, Ni, Pt, W and four nitrides, with no silicide or aluminide among them. They were listed beforehand, but the model was then changed after runs on closely related cycles, and a few weren't calculated. In rev-vdW-DF2 it grew the metal in 13 of 15 that did (7 if every adsorbate crowds every other, and 4 in RPBE), though two of those were only a Cu precursor's own decomposition. The count stayed at 13 until more of nitrogen's steps were added, which made it 14, but that came after these results had been seen, so the gain is no test. It grew the metal in just 2 of 12 more that had been set aside as poorer tests. It grew a conducting nitride in 2 of 10 that did, and only from 450 °C. Of 28 that gave an oxide, another nitride or nothing, it wrongly grew the conductor in 11 (4 with that crowding), and nothing in 14. With O₂ or O₃ as the only co-reactant, all 12 processes of Co, Cu, Ni and W really gave oxides, but it gave the metal in 7. It was off by a mean 122 K (23% of the absolute temperature; +89 K with its sign) in 11 lowest reported temperatures of growth, most of all on the nitrides, against 79 K for guessing their median. In 11 temperatures of decomposition, many only bounds and none on Cu or Ni, it was off by 264 K (51%; +264 K), or 135 K (26%; +84 K) with graphite, against 66 K. Those figures count as 650 °C the 2 that didn't grow below that, and the 7 that didn't decompose (1 with graphite)."], "members": [{"member": "(CH3)2NNH2", "note": "The precursor's carbon has no sink in the model's main runs, so any that stays shuts the face, and limits the growth by assumption. A lack of deposition by the precursor alone, or a window's upper end, is therefore no sign that it's stable. In the other limit, if its carbon can also become graphite with no barrier, which may be too easy, the precursor alone first goes on depositing at 100 °C in rev-vdW-DF2. Only bare C atoms and chains become graphite, so any other fragments can jam the face, and delay that by over 100 K.", "rev-vdW-DF2": 0.0, "r²SCAN+rVV10": 0.0, "optB88-vdW": 0.0, "RPBE": 0.0}, {"member": "(CH3)3CNH2", "note": "The precursor's carbon has no sink in the model's main runs, so any that stays shuts the face, and limits the growth by assumption. A lack of deposition by the precursor alone, or a window's upper end, is therefore no sign that it's stable. In the other limit, if its carbon can also become graphite with no barrier, which may be too easy, the precursor alone first goes on depositing at 100 °C in rev-vdW-DF2. Only bare C atoms and chains become graphite, so any other fragments can jam the face, and delay that by over 100 K. ", "rev-vdW-DF2": 0.0, "r²SCAN+rVV10": 0.0, "optB88-vdW": 0.0, "RPBE": 0.0}, {"member": "CH3CH(CH3)OH", "note": "The precursor's carbon has no sink in the model's main runs, so any that stays shuts the face, and limits the growth by assumption. A lack of deposition by the precursor alone, or a window's upper end, is therefore no sign that it's stable. In the other limit, if its carbon can also become graphite with no barrier, which may be too easy, the precursor alone first goes on depositing at 100 °C in rev-vdW-DF2. Only bare C atoms and chains become graphite, so any other fragments can jam the face, and delay that by over 100 K. Growth counts as self-limited at 625 °C in RPBE, though it's unlimited at a lower temperature. Only thresholds tell the two apart, so it may still rise in step with the dose. ", "rev-vdW-DF2": 0.0, "r²SCAN+rVV10": 0.0, "optB88-vdW": 0.0, "RPBE": 0.0}, {"member": "CH3CH2I and then H2", "note": "The precursor's carbon has no sink in the model's main runs, so any that stays shuts the face, and limits the growth by assumption. A lack of deposition by the precursor alone, or a window's upper end, is therefore no sign that it's stable. In the other limit, if its carbon can also become graphite with no barrier, which may be too easy, the precursor alone first goes on depositing at 100 °C in rev-vdW-DF2. Only bare C atoms and chains become graphite, so any other fragments can jam the face, and delay that by over 100 K. ", "rev-vdW-DF2": 0.0, "r²SCAN+rVV10": 0.0, "optB88-vdW": 0.0, "RPBE": 0.0}, {"member": "CH3CH2OH", "note": "The precursor's carbon has no sink in the model's main runs, so any that stays shuts the face, and limits the growth by assumption. A lack of deposition by the precursor alone, or a window's upper end, is therefore no sign that it's stable. In the other limit, if its carbon can also become graphite with no barrier, which may be too easy, the precursor alone first goes on depositing at 100 °C in rev-vdW-DF2. Only bare C atoms and chains become graphite, so any other fragments can jam the face, and delay that by over 100 K. ", "rev-vdW-DF2": 0.0, "r²SCAN+rVV10": 0.0, "optB88-vdW": 0.0, "RPBE": 0.0}, {"member": "CH3OH", "note": "The precursor's carbon has no sink in the model's main runs, so any that stays shuts the face, and limits the growth by assumption. A lack of deposition by the precursor alone, or a window's upper end, is therefore no sign that it's stable. In the other limit, if its carbon can also become graphite with no barrier, which may be too easy, the precursor alone first goes on depositing at 100 °C in rev-vdW-DF2. Only bare C atoms and chains become graphite, so any other fragments can jam the face, and delay that by over 100 K. Growth counts as self-limited at 650 °C in RPBE, though it's unlimited at a lower temperature. Only thresholds tell the two apart, so it may still rise in step with the dose. ", "rev-vdW-DF2": 0.0, "r²SCAN+rVV10": 0.0, "optB88-vdW": 0.0, "RPBE": 0.0}, {"member": "H2", "note": "The precursor's carbon has no sink in the model's main runs, so any that stays shuts the face, and limits the growth by assumption. A lack of deposition by the precursor alone, or a window's upper end, is therefore no sign that it's stable. In the other limit, if its carbon can also become graphite with no barrier, which may be too easy, the precursor alone first goes on depositing at 100 °C in rev-vdW-DF2. Only bare C atoms and chains become graphite, so any other fragments can jam the face, and delay that by over 100 K.", "rev-vdW-DF2": 0.0, "r²SCAN+rVV10": 0.0, "optB88-vdW": 0.0, "RPBE": 0.0}, {"member": "H2O", "note": "The precursor's carbon has no sink in the model's main runs, so any that stays shuts the face, and limits the growth by assumption. A lack of deposition by the precursor alone, or a window's upper end, is therefore no sign that it's stable. In the other limit, if its carbon can also become graphite with no barrier, which may be too easy, the precursor alone first goes on depositing at 100 °C in rev-vdW-DF2. Only bare C atoms and chains become graphite, so any other fragments can jam the face, and delay that by over 100 K.", "rev-vdW-DF2": 0.0, "r²SCAN+rVV10": 0.0, "optB88-vdW": 0.0, "RPBE": 0.0}, {"member": "HCHO", "note": "The precursor's carbon has no sink in the model's main runs, so any that stays shuts the face, and limits the growth by assumption. A lack of deposition by the precursor alone, or a window's upper end, is therefore no sign that it's stable. In the other limit, if its carbon can also become graphite with no barrier, which may be too easy, the precursor alone first goes on depositing at 100 °C in rev-vdW-DF2. Only bare C atoms and chains become graphite, so any other fragments can jam the face, and delay that by over 100 K. ", "rev-vdW-DF2": 0.0, "r²SCAN+rVV10": 0.0, "optB88-vdW": 0.0, "RPBE": 0.0}, {"member": "HCOOH", "note": "The precursor's carbon has no sink in the model's main runs, so any that stays shuts the face, and limits the growth by assumption. A lack of deposition by the precursor alone, or a window's upper end, is therefore no sign that it's stable. In the other limit, if its carbon can also become graphite with no barrier, which may be too easy, the precursor alone first goes on depositing at 100 °C in rev-vdW-DF2. Only bare C atoms and chains become graphite, so any other fragments can jam the face, and delay that by over 100 K.", "rev-vdW-DF2": 0.0, "r²SCAN+rVV10": 0.0, "optB88-vdW": 0.0, "RPBE": 0.0}, {"member": "HI and then H2", "note": "The precursor's carbon has no sink in the model's main runs, so any that stays shuts the face, and limits the growth by assumption. A lack of deposition by the precursor alone, or a window's upper end, is therefore no sign that it's stable. In the other limit, if its carbon can also become graphite with no barrier, which may be too easy, the precursor alone first goes on depositing at 100 °C in rev-vdW-DF2. Only bare C atoms and chains become graphite, so any other fragments can jam the face, and delay that by over 100 K.", "rev-vdW-DF2": 0.0, "r²SCAN+rVV10": 0.0, "optB88-vdW": 0.0, "RPBE": 0.0}, {"member": "N2H4", "note": "The precursor's carbon has no sink in the model's main runs, so any that stays shuts the face, and limits the growth by assumption. A lack of deposition by the precursor alone, or a window's upper end, is therefore no sign that it's stable. In the other limit, if its carbon can also become graphite with no barrier, which may be too easy, the precursor alone first goes on depositing at 100 °C in rev-vdW-DF2. Only bare C atoms and chains become graphite, so any other fragments can jam the face, and delay that by over 100 K.", "rev-vdW-DF2": 0.0, "r²SCAN+rVV10": 0.0, "optB88-vdW": 0.0, "RPBE": 0.0}, {"member": "N2O", "note": "With shared crowding, 0 K. The precursor's carbon has no sink in the model's main runs, so any that stays shuts the face, and limits the growth by assumption. A lack of deposition by the precursor alone, or a window's upper end, is therefore no sign that it's stable. In the other limit, if its carbon can also become graphite with no barrier, which may be too easy, the precursor alone first goes on depositing at 100 °C in rev-vdW-DF2. Only bare C atoms and chains become graphite, so any other fragments can jam the face, and delay that by over 100 K. At 50 °C in r²SCAN+rVV10 the cycles don't settle, but swing, and their mean is given. Such swings need the model's uniform layer, and may not be real.", "r²SCAN+rVV10": 0.0, "optB88-vdW": 0.0, "RPBE": 0.0}, {"member": "NH3", "note": "The precursor's carbon has no sink in the model's main runs, so any that stays shuts the face, and limits the growth by assumption. A lack of deposition by the precursor alone, or a window's upper end, is therefore no sign that it's stable. In the other limit, if its carbon can also become graphite with no barrier, which may be too easy, the precursor alone first goes on depositing at 100 °C in rev-vdW-DF2. Only bare C atoms and chains become graphite, so any other fragments can jam the face, and delay that by over 100 K.", "rev-vdW-DF2": 0.0, "r²SCAN+rVV10": 0.0, "optB88-vdW": 0.0, "RPBE": 0.0}, {"member": "NH3 and then H2", "note": "The precursor's carbon has no sink in the model's main runs, so any that stays shuts the face, and limits the growth by assumption. A lack of deposition by the precursor alone, or a window's upper end, is therefore no sign that it's stable. In the other limit, if its carbon can also become graphite with no barrier, which may be too easy, the precursor alone first goes on depositing at 100 °C in rev-vdW-DF2. Only bare C atoms and chains become graphite, so any other fragments can jam the face, and delay that by over 100 K.", "rev-vdW-DF2": 0.0, "r²SCAN+rVV10": 0.0, "optB88-vdW": 0.0, "RPBE": 0.0}, {"member": "O2", "note": "With shared crowding, 0 K. At 75 °C rev-vdW-DF2 favours solid RuO2 after O2, by 0.86 eV an atom. The model keeps such atoms on top, for another dose to remove, so a real film may be less pure, or that solid. The precursor's carbon has no sink in the model's main runs, so any that stays shuts the face, and limits the growth by assumption. A lack of deposition by the precursor alone, or a window's upper end, is therefore no sign that it's stable. In the other limit, if its carbon can also become graphite with no barrier, which may be too easy, the precursor alone first goes on depositing at 100 °C in rev-vdW-DF2. Only bare C atoms and chains become graphite, so any other fragments can jam the face, and delay that by over 100 K. RuO2 leaves as fast as its vapour pressure in the model allows at 500 °C in RPBE. That rate is an upper bound, and the pressure can be several powers of ten off, so any etching, onset or end of growth there is unsure.", "RPBE": 0.0}, {"member": "O2 and then CH3OH", "note": "With shared crowding, 0 K. At 75 °C rev-vdW-DF2 favours solid RuO2 after O2, by 0.86 eV an atom. The model keeps such atoms on top, for another dose to remove, so a real film may be less pure, or that solid. The precursor's carbon has no sink in the model's main runs, so any that stays shuts the face, and limits the growth by assumption. A lack of deposition by the precursor alone, or a window's upper end, is therefore no sign that it's stable. In the other limit, if its carbon can also become graphite with no barrier, which may be too easy, the precursor alone first goes on depositing at 100 °C in rev-vdW-DF2. Only bare C atoms and chains become graphite, so any other fragments can jam the face, and delay that by over 100 K. RuO2 leaves as fast as its vapour pressure in the model allows at 500 °C in RPBE. That rate is an upper bound, and the pressure can be several powers of ten off, so any etching, onset or end of growth there is unsure.", "r²SCAN+rVV10": 0.0, "RPBE": 0.0}, {"member": "O2 and then H2", "note": "With shared crowding, 0 K. At 100 °C rev-vdW-DF2 favours solid C after Ru(chd)(CO)3, by 0.05 eV an atom; and RuO2 after O2, by 0.84 eV an atom; and RuO2 after H2, by 0.41 eV an atom. The model keeps such atoms on top, for another dose to remove, so a real film may be less pure, or that solid. The precursor's carbon has no sink in the model's main runs, so any that stays shuts the face, and limits the growth by assumption. A lack of deposition by the precursor alone, or a window's upper end, is therefore no sign that it's stable. In the other limit, if its carbon can also become graphite with no barrier, which may be too easy, the precursor alone first goes on depositing at 100 °C in rev-vdW-DF2. Only bare C atoms and chains become graphite, so any other fragments can jam the face, and delay that by over 100 K. RuO2 leaves as fast as its vapour pressure in the model allows at 500 °C in RPBE. That rate is an upper bound, and the pressure can be several powers of ten off, so any etching, onset or end of growth there is unsure.", "RPBE": 0.0}, {"member": "O2 and then NH3", "note": "With shared crowding, 0 K. At 75 °C rev-vdW-DF2 favours solid RuO2 after O2, by 0.86 eV an atom; and RuO2 after NH3, by 0.71 eV an atom. The model keeps such atoms on top, for another dose to remove, so a real film may be less pure, or that solid. The precursor's carbon has no sink in the model's main runs, so any that stays shuts the face, and limits the growth by assumption. A lack of deposition by the precursor alone, or a window's upper end, is therefore no sign that it's stable. In the other limit, if its carbon can also become graphite with no barrier, which may be too easy, the precursor alone first goes on depositing at 100 °C in rev-vdW-DF2. Only bare C atoms and chains become graphite, so any other fragments can jam the face, and delay that by over 100 K. RuO2 leaves as fast as its vapour pressure in the model allows at 500 °C in RPBE. That rate is an upper bound, and the pressure can be several powers of ten off, so any etching, onset or end of growth there is unsure.", "RPBE": 0.0}, {"member": "O3", "note": "With shared crowding, 0 K. At 75 °C rev-vdW-DF2 favours solid RuO2 after O3, by 0.95 eV an atom. The model keeps such atoms on top, for another dose to remove, so a real film may be less pure, or that solid. The precursor's carbon has no sink in the model's main runs, so any that stays shuts the face, and limits the growth by assumption. A lack of deposition by the precursor alone, or a window's upper end, is therefore no sign that it's stable. In the other limit, if its carbon can also become graphite with no barrier, which may be too easy, the precursor alone first goes on depositing at 100 °C in rev-vdW-DF2. Only bare C atoms and chains become graphite, so any other fragments can jam the face, and delay that by over 100 K.", "RPBE": 0.0}, {"member": "O3 and then H2", "note": "With shared crowding, 0 K. At 100 °C rev-vdW-DF2 favours solid C after Ru(chd)(CO)3, by 0.05 eV an atom; and RuO2 after O3, by 0.94 eV an atom; and RuO2 after H2, by 0.41 eV an atom. The model keeps such atoms on top, for another dose to remove, so a real film may be less pure, or that solid. The precursor's carbon has no sink in the model's main runs, so any that stays shuts the face, and limits the growth by assumption. A lack of deposition by the precursor alone, or a window's upper end, is therefore no sign that it's stable. In the other limit, if its carbon can also become graphite with no barrier, which may be too easy, the precursor alone first goes on depositing at 100 °C in rev-vdW-DF2. Only bare C atoms and chains become graphite, so any other fragments can jam the face, and delay that by over 100 K.", "RPBE": 0.0}, {"member": "chd", "note": "The precursor's carbon has no sink in the model's main runs, so any that stays shuts the face, and limits the growth by assumption. A lack of deposition by the precursor alone, or a window's upper end, is therefore no sign that it's stable. In the other limit, if its carbon can also become graphite with no barrier, which may be too easy, the precursor alone first goes on depositing at 100 °C in rev-vdW-DF2. Only bare C atoms and chains become graphite, so any other fragments can jam the face, and delay that by over 100 K. ", "rev-vdW-DF2": 0.0, "r²SCAN+rVV10": 0.0, "optB88-vdW": 0.0, "RPBE": 0.0}]}]}